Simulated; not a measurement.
{"material": "Im-3m Nb(100) on I4/mmm Ba₄As₂O(001)", "family": "metals on semiconductors and insulators", "design": {"substrate": "Ba4As2O", "film": "Nb", "fit": 1}, "method": "One abrupt interface between two stoichiometric slabs in vacuum, at 0 K, with the film strained to the substrate. Indices are on the axes of each space group's standard setting. Each crystal was relaxed beforehand in r²SCAN+rVV10 in VASP. The learned potential PET-MAD ranked its faces and endings, and with D3 chose the arrangement, and but for magnetic metals and some other magnets set the film's thinning and inner displacements and each slab's far face, which DFT holds as they are. r²SCAN+rVV10 in our DFT code (PAW, 480 eV, dipole correction) relaxed up to 6 Å on each side of the interface, and the same atoms of each slab alone, for up to three pairs of endings. The values are those of the pair with the highest work of separation less the cost of its two cuts, which is the potential's less what the bare slabs gain in DFT. Band edges are those of the unstrained bulk crystals in HSE06, plus any spin–orbit shift from r²SCAN in VASP, lined up by the atoms' potentials in each slab's middle, and followed to the interface along any field there.", "check_against_measurements": {"summary": "The barriers were compared with published measurements on 249 pairs, whatever face was measured and with a pair's two barriers related by its measured gap, and were 0.45 eV off for electrons and 0.53 for holes (root mean square), with the largest misses on wide gaps. Their differences between two substrates under one metal beat predicting none, though for electrons only narrowly without the gaps of over 5 eV, but those between two metals on one substrate didn't: they were 0.44 eV off against 0.38, though 70% of those measured at 0.2 eV or more had the right sign. The works were compared with those of 62 pairs, mostly from liquid drops on ceramics or glass and then raised by 28% (the median by which the solid metals' calculated surface energies exceed their liquids' measured surface tensions), and were 0.76 J/m² too high on average, most of all on nitrides, SiC and diamond, and their differences were worse than predicting none (1.04 against 0.54 J/m²). The dipole is unchecked. Where two metals' barriers were calculated to differ by 0.65 eV or more, the measured difference was typically a third of that, so a ranking of metals is the calculation's, and may not hold in real contacts. The 25 electron barriers that were calculated at 0.6 eV or less, with 1.5 eV or more for holes, were 0.5 eV too low on average. About a fifth of the library was added after this comparison: most of its magnets, ordered alloys and semimetals, every crystal of over 24 atoms, and those with Pr, Nd or a noble gas. Eleven electron barriers with those metals, seven of them Cr's, were then 0.77 eV off, or 0.43 without Cr on BN, which was 2.2 eV too low. Three more were stopped unfinished.", "properties": {"electron barrier": {"bar": "missed, with an error in a change of substrate of 0.63 eV, against a bar of 0.40 and 1.31 for predicting no change", "least_change_taken_as_resolved": "0.65 eV"}, "hole barrier": {"bar": "missed, with an error in a change of substrate of 0.80 eV, against a bar of 0.40 and 1.71 for predicting no change", "least_change_taken_as_resolved": "0.8 eV"}}, "failed": {"a barrier's change between two metals on one substrate": "an error of 0.44 eV, against a bar of 0.40 and 0.38 for predicting no change", "work of separation": "an error in a change of 1.04 J/m², against a bar of 0.45 and 0.54 for predicting no change"}}, "known_limit": "Against measurements of liquid metals on crystals with a gap, this method's works of separation did worse than predicting no change. They are those of ideal, clean faces, and can be many times the measured ones, above all on diamond, SiC and nitrides. Our DFT code often warns that a k-mesh, which is shifted off Γ, lacks the crystal's symmetry. For 107 bulk crystals with that warning, the HSE06 gaps were within 0.1 eV of VASP's. Its effect on the slabs is untested.", "warnings": ["Nothing tests how far the two crystals would react in time, or whether this interface could be grown. Other faces, endings or oxygen contents can give very different values."], "caution": "Some of these results are doubtful; see the notes after them.", "substrate": {"formula": "Ba4As2O", "space_group": "I4/mmm", "lattice_lengths_A": [5.136, 5.136, 17.242], "face": "(001)", "cells_in_the_ending": 1, "outer_planes_before_relaxing": "Ba, As at 0.7 Å", "on_the_relaxed_bare_face": "each element's outermost atom lies at a depth of 0.0 Å for Ba, 0.6 Å for As and 2.5 Å for O", "hse06_gap_eV": 1.13, "r2scan_rvv10_gap_without_spin_orbit_coupling_eV": 0.94, "spin_orbit_coupling_included": true, "bare_ionisation_energy_eV": 3.37, "bare_electron_affinity_eV": 2.24}, "film": {"formula": "Nb", "space_group": "Im-3m", "lattice_lengths_A": [3.294, 3.294, 3.294], "face": "(100)", "cells_in_the_ending": 1, "outer_planes_before_relaxing": "Nb, Nb at 1.6 Å", "note": "The lattice lengths are the unstrained crystal's, and the bare levels the strained film's.", "bare_work_function_eV": 3.73}, "fit": "5 cells of Nb(100) on 2 of Ba₄As₂O(001), with [012] along [1-10], in 52.8 Å² and 77 atoms; the film is strained by −1.4% and −1.4% in the plane and +1.8% along its normal", "values": {"electron_barrier_eV": -0.06, "hole_barrier_eV": 1.2, "work_of_separation_J_per_m2": 1.38, "shortest_distance_across_A": 2.66, "interface_dipole_eV": 1.55}, "standard_errors": {"electron_barrier_eV": 0.2, "hole_barrier_eV": 0.2, "interface_dipole_eV": 0.2}, "definitions": {"electron_barrier_eV": "The substrate's conduction edge less the Fermi level.", "hole_barrier_eV": "The Fermi level less the substrate's valence edge.", "work_of_separation_J_per_m2": "The energy to part the interface into two relaxed slabs, with the film still strained.", "shortest_distance_across_A": "The shortest distance between an atom of the substrate and one of the film.", "interface_dipole_eV": "How far joining raises the film's levels against the substrate's, from where a common vacuum level puts them.", "standard_errors": "Rough allowances for tied endings, a field in a slab, charge in r²SCAN's bands or a semimetal's gap on the k-mesh. They aren't statistical, and leave out the method's own error."}, "search": ["the learned potential PET-MAD, with D3's dispersion, relaxed 32 placings, and has a work of separation of 1.43 J/m² for this one", "Ba₄As₂O ends, before relaxing and in one cell of its face, in Ba, As at 0.7 Å"], "other_endings": [], "bonding": "shortest distance across 2.66 Å (Nb–As, the film's atom first); contacts within 1.17 times their covalent radii and 0.7 Å of both atoms' shortest: Nb–As 11.4 per nm² at 2.66–3.25 Å, Nb–Ba 7.6 per nm² at 2.96–3.22 Å", "structure": {"cell_A": [[5.136, 5.136, 0.0], [-5.136, 5.136, 0.0], [0.0, 0.0, 50.4]], "symbols": "Ba As Ba Ba O As Ba Ba As Ba Ba O As Ba Ba As Ba Ba O As Ba Ba As Ba Ba O As Ba Ba As Ba Ba O As Ba Ba As Ba Ba O As Ba Nb Nb Nb Nb Nb Nb Nb Nb Nb Nb Nb Nb Nb Nb Nb Nb Nb Nb Nb Nb Nb Nb Nb Nb Nb Nb Nb Nb Nb Nb Nb Nb Nb Nb Nb", "substrate_atoms": 42, "positions_from_the_learned_potential_A": [[0.0, 0.01, 7.61], [2.56, 2.57, 8.35], [-2.57, 5.14, 10.59], [-0.0, 2.57, 10.59], [0.0, 0.0, 10.18], [2.57, 2.57, 13.08], [0.0, 0.0, 13.76], [2.57, 2.57, 16.34], [0.0, 0.0, 17.02], [0.0, 2.57, 19.36], [-2.57, 5.14, 19.36], [2.57, 2.57, 19.36], [0.0, 0.0, 21.7], [2.57, 2.57, 22.38], [0.0, 0.0, 24.96], [2.57, 2.57, 25.64], [-2.59, 5.37, 27.89], [-0.22, 2.56, 28.01], [-0.03, 10.22, 27.85], [2.22, 2.66, 30.71], [-0.07, 10.06, 30.66], [0.0, 5.15, 7.61], [2.56, 7.7, 8.35], [2.57, 5.14, 10.59], [-0.0, 7.71, 10.59], [0.0, 5.14, 10.18], [-2.57, 2.57, 13.08], [0.0, 5.14, 13.76], [-2.57, 2.57, 16.34], [0.0, 5.14, 17.02], [0.0, 7.7, 19.36], [2.57, 5.14, 19.36], [-2.57, 2.57, 19.36], [0.0, 5.14, 21.7], [-2.57, 2.57, 22.38], [0.0, 5.14, 24.96], [-2.57, 2.57, 25.64], [2.52, 4.86, 28.08], [0.31, 7.67, 27.86], [-0.05, 5.15, 27.83], [2.71, 7.56, 30.37], [-0.46, 5.33, 30.83], [-0.1, 1.7, 42.79], [1.95, 2.74, 41.28], [0.93, 4.79, 39.6], [1.95, 2.74, 37.92], [0.94, 4.83, 36.25], [1.93, 2.73, 34.79], [1.45, 4.51, 32.94], [-2.16, 5.81, 42.79], [-0.1, 6.84, 41.28], [-1.13, 8.9, 39.6], [-0.1, 6.85, 37.92], [-1.06, 8.88, 36.27], [-0.1, 6.7, 34.53], [-1.12, 8.47, 33.03], [-1.13, 8.89, 42.79], [-4.21, 4.79, 41.28], [-0.1, 1.71, 39.6], [-4.21, 4.79, 37.92], [-0.19, 1.73, 36.26], [-4.32, 4.8, 34.55], [-0.25, 2.1, 32.83], [1.95, 7.87, 42.79], [-1.13, 3.76, 41.28], [-2.15, 5.82, 39.6], [-1.13, 3.77, 37.92], [-2.18, 5.77, 36.26], [-1.15, 3.84, 34.48], [-2.69, 6.05, 32.99], [0.92, 4.78, 42.79], [2.98, 5.82, 41.28], [1.95, 7.88, 39.6], [2.98, 5.82, 37.92], [1.94, 7.87, 36.24], [3.05, 5.82, 34.54], [1.93, 7.85, 32.87]], "relaxed_positions_A": [[0.0, 0.01, 7.61], [2.56, 2.57, 8.35], [-2.57, 5.14, 10.59], [-0.0, 2.57, 10.59], [0.0, 0.0, 10.18], [2.57, 2.57, 13.08], [0.0, 0.0, 13.76], [2.57, 2.57, 16.34], [0.0, 0.0, 17.02], [0.0, 2.57, 19.36], [-2.57, 5.14, 19.36], [2.57, 2.57, 19.36], [0.0, 0.0, 21.7], [2.57, 2.57, 22.38], [0.0, 0.0, 24.96], [2.57, 2.57, 25.64], [-2.58, 5.37, 27.91], [-0.2, 2.57, 28.0], [-0.02, 10.24, 27.73], [2.18, 2.65, 30.78], [-0.07, 10.11, 30.66], [0.0, 5.15, 7.61], [2.56, 7.7, 8.35], [2.57, 5.14, 10.59], [-0.0, 7.71, 10.59], [0.0, 5.14, 10.18], [-2.57, 2.57, 13.08], [0.0, 5.14, 13.76], [-2.57, 2.57, 16.34], [0.0, 5.14, 17.02], [0.0, 7.7, 19.36], [2.57, 5.14, 19.36], [-2.57, 2.57, 19.36], [0.0, 5.14, 21.7], [-2.57, 2.57, 22.38], [0.0, 5.14, 24.96], [-2.57, 2.57, 25.64], [2.54, 4.87, 28.05], [0.31, 7.69, 27.89], [-0.03, 5.16, 27.71], [2.73, 7.62, 30.36], [-0.4, 5.37, 30.78], [-0.09, 1.69, 42.76], [1.97, 2.72, 41.25], [0.94, 4.78, 39.58], [1.97, 2.72, 37.89], [0.91, 4.8, 36.22], [1.92, 2.7, 34.74], [1.36, 4.47, 32.97], [-2.14, 5.79, 42.76], [-0.09, 6.83, 41.25], [-1.11, 8.88, 39.58], [-0.09, 6.83, 37.89], [-1.08, 8.89, 36.25], [-0.1, 6.7, 34.56], [-1.11, 8.44, 32.96], [-1.12, 8.88, 42.76], [-4.2, 4.77, 41.25], [-0.09, 1.69, 39.58], [-4.2, 4.78, 37.89], [-0.16, 1.68, 36.22], [-4.32, 4.78, 34.55], [-0.32, 2.09, 32.79], [1.97, 7.85, 42.76], [-1.12, 3.75, 41.25], [-2.14, 5.8, 39.58], [-1.11, 3.75, 37.89], [-2.16, 5.75, 36.22], [-1.19, 3.79, 34.51], [-2.65, 6.04, 32.98], [0.94, 4.77, 42.76], [2.99, 5.8, 41.25], [1.97, 7.86, 39.58], [3.0, 5.8, 37.89], [1.94, 7.85, 36.22], [3.01, 5.79, 34.54], [1.86, 7.85, 32.86]], "largest_force_eV_per_A": 0.058}, "notes_on_the_results": {"warnings": ["The Fermi level has reached r²SCAN's own conduction band, whose carriers hold it back, so the barriers are less sure. The edges are read just behind the relaxed atoms.", "A negative barrier's size isn't reliable, since the edges were corrected after the charge had settled, and the k-mesh misses the band's extremum. It means that there is little or no barrier, and that the other is about the gap."]}, "run_times": ["structure search with the learned potential PET-MAD and D3 (77 atoms): 99 s on 16 vCPUs (AMD EPYC).", "r²SCAN+rVV10 potentials and edges of a bulk crystal in our DFT code (7 atoms): 6 s on 16 vCPUs (AMD EPYC).", "HSE06 band edges of a bulk crystal in our DFT code (7 atoms): 10 s on 16 vCPUs (AMD EPYC).", "r²SCAN+rVV10 relaxation of a slab in our DFT code, 3 runs (35 to 77 atoms): 47 to 145 s each on 16 vCPUs (Intel Xeon).", "r²SCAN+rVV10 single point of a slab in our DFT code, 3 runs (35 to 77 atoms): 115 to 316 s each on 16 vCPUs (Intel Xeon)."]}